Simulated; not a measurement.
{"material": "F-43m ScNiBi(110) on P-4m2 Ga₂AsP(112) [zincblende (110)]", "family": "junctions of semiconductors and insulators", "design": {"substrate": "Ga2AsP", "film": "ScNiBi", "fit": 1}, "method": "One abrupt interface between two stoichiometric slabs in vacuum, at 0 K, with the film strained to the substrate. Indices are on the axes of each space group's standard setting. Each crystal was relaxed beforehand in r²SCAN+rVV10 in VASP. The learned potential PET-MAD ranked its faces and endings, and with D3 chose the arrangement, and but for magnetic metals and some other magnets set the film's thinning and inner displacements and each slab's far face, which DFT holds as they are. r²SCAN+rVV10 in our DFT code (PAW, 480 eV, dipole correction) relaxed up to 6 Å on each side of the interface, and the same atoms of each slab alone, for up to three pairs of endings. The values are those of the pair with the highest work of separation less the cost of its two cuts, which is the potential's less what the bare slabs gain in DFT. Band edges are those of the unstrained bulk crystals in HSE06, plus any spin–orbit shift from r²SCAN in VASP, lined up by the atoms' potentials in each slab's middle, and followed to the interface along any field there.", "check_against_measurements": {"summary": "The valence offsets were compared with published measurements on 103 pairs, whatever face was measured, and the conduction offsets on 40, many of them derived from measured gaps. They were 0.91 and 0.93 eV off (root mean square). Half of the valence offsets were within 0.38 eV, but 19 missed by over 1 eV, and the worst by 3.9 eV. Sorted afterwards, those with a face that is said to be made neutral by a partly filled plane, or with a warning of a field, did no better than predicting no change, and those with a gap of over 6 eV were about 1.2 eV off. The work and the dipole are unchecked. About a fifth of the library was added after this comparison: most of its magnets, ordered alloys and semimetals, every crystal of over 24 atoms, and those with Pr, Nd or a noble gas.", "properties": {"valence offset": {"bar": "missed, with a mean error in a change of 0.92 eV, against a bar of 0.35 and 1.76 for predicting no change", "least_change_taken_as_resolved": "0.95 eV"}, "conduction offset": {"bar": "missed, with a mean error in a change of 0.70 eV, against a bar of 0.35 and 1.42 for predicting no change", "least_change_taken_as_resolved": "0.95 eV"}}}, "known_limit": "Our DFT code often warns that a k-mesh, which is shifted off Γ, lacks the crystal's symmetry. For 107 bulk crystals with that warning, the HSE06 gaps were within 0.1 eV of VASP's. Its effect on the slabs is untested.", "warnings": ["Spin–orbit coupling may close or invert ScNiBi's gap, which these edges don't allow for, so they may be out by a few tenths of an eV.", "Ga₂AsP is a small ordered cell, which stands for a crystal whose mixed atoms are usually disordered. Its gap and band edges may differ from a random one's by a few tenths of an eV.", "Nothing tests how far the two crystals would react in time, or whether this interface could be grown. Other faces, endings or oxygen contents can give very different values."], "substrate": {"formula": "Ga2AsP", "space_group": "P-4m2", "lattice_lengths_A": [3.912, 3.912, 5.561], "face": "(112)", "cells_in_the_ending": 1, "outer_planes_before_relaxing": "Ga₂AsP, Ga₂AsP at 2.0 Å", "on_the_relaxed_bare_face": "each element's outermost atom lies at a depth of 0.0 Å for As, 0.1 Å for P and 0.7 Å for Ga", "hse06_gap_eV": 1.76, "r2scan_rvv10_gap_without_spin_orbit_coupling_eV": 1.45, "spin_orbit_coupling_included": true, "bare_ionisation_energy_eV": 5.39, "bare_electron_affinity_eV": 3.63}, "film": {"formula": "ScNiBi", "space_group": "F-43m", "lattice_lengths_A": [6.195, 6.195, 6.195], "face": "(110)", "cells_in_the_ending": 1, "outer_planes_before_relaxing": "ScNiBi, ScNiBi at 2.2 Å", "on_the_relaxed_bare_face": "each element's outermost atom lies at a depth of 0.0 Å for Bi, 0.3 Å for Sc and 0.4 Å for Ni", "note": "The lattice lengths are the unstrained crystal's, and the bare levels the strained film's.", "hse06_gap_eV": 0.2, "r2scan_rvv10_gap_without_spin_orbit_coupling_eV": 0.26, "spin_orbit_coupling_included": true, "bare_ionisation_energy_eV": 3.88, "bare_electron_affinity_eV": 3.68}, "fit": "3 cells of ScNiBi(110) on 2 of Ga₂AsP(112), with [1-1-2] along [11-1], in 86.8 Å² and 195 atoms; the film is strained by +3.4% and +3.1% in the plane and −2.1% along its normal", "values": {"valence_offset_eV": 0.8, "conduction_offset_eV": -0.75, "work_of_separation_J_per_m2": 1.36, "shortest_distance_across_A": 2.33, "interface_dipole_eV": -0.71, "alignment": "straddling (type I), with the lower conduction edge in ScNiBi and the higher valence edge in ScNiBi"}, "standard_errors": {}, "definitions": {"valence_offset_eV": "The film's valence edge less the substrate's.", "conduction_offset_eV": "The film's conduction edge less the substrate's.", "work_of_separation_J_per_m2": "The energy to part the interface into two relaxed slabs, with the film still strained.", "shortest_distance_across_A": "The shortest distance between an atom of the substrate and one of the film.", "interface_dipole_eV": "How far joining raises the film's levels against the substrate's, from where a common vacuum level puts them."}, "search": ["the learned potential PET-MAD, with D3's dispersion, relaxed 32 placings, and has a work of separation of 1.35 J/m² for this one", "Ga₂AsP ends, before relaxing and in one cell of its face, in Ga₂AsP, Ga₂AsP at 2.0 Å", "ScNiBi ends, before relaxing and in one cell of its face, in ScNiBi, ScNiBi at 2.2 Å", "Ga₂AsP's indices are on its ordered cell's axes, and its (112) is the (110) face of its parent zincblende"], "other_endings": [], "bonding": "shortest distance across 2.33 Å (Ni–Ga, the film's atom first); contacts within 1.17 times their covalent radii and 0.7 Å of both atoms' shortest: Ni–Ga 2.3 per nm² at 2.33–2.37 Å, Ni–P 1.2 per nm² at 2.36 Å, Ni–As 1.2 per nm² at 2.36 Å, Sc–P 2.3 per nm² at 2.58–2.95 Å, Sc–As 2.3 per nm² at 2.68–2.91 Å, Bi–P 1.2 per nm² at 2.80 Å, Bi–Ga 2.3 per nm² at 2.92–2.95 Å, Sc–Ga 3.5 per nm² at 2.92–3.07 Å", "structure": {"cell_A": [[0.0, 7.845, 0.0], [-11.065, 0.0, 0.0], [0.0, 0.0, 60.48]], "symbols": "Ga As P Ga Ga As P Ga Ga As P Ga Ga As P Ga Ga As P Ga Ga As P Ga Ga As P Ga Ga As P Ga Ga As P Ga Ga As P Ga Ga As P Ga Ga As P Ga Ga As P Ga Ga As P Ga Ga As P Ga Ga As P Ga Ga As P Ga Ga As P Ga Ga As P Ga Ga As P Ga Ga As P Ga Ga As P Ga Ga As P Ga Ga As P Ga Sc Ni Bi Sc Ni Bi Sc Ni Bi Sc Ni Bi Sc Ni Bi Sc Ni Bi Sc Ni Bi Sc Ni Bi Sc Ni Bi Sc Ni Bi Sc Ni Bi Sc Ni Bi Sc Ni Bi Sc Ni Bi Sc Ni Bi Sc Ni Bi Sc Ni Bi Sc Ni Bi Sc Ni Bi Sc Ni Bi Sc Ni Bi Sc Ni Bi Sc Ni Bi Sc Ni Bi Sc Ni Bi Sc Ni Bi Sc Ni Bi Sc Ni Bi Sc Ni Bi Sc Ni Bi Sc Ni Bi Sc Ni Bi Sc Ni Bi", "substrate_atoms": 96, "positions_from_the_learned_potential_A": [[-3.71, 3.82, 8.12], [-2.58, 5.83, 7.44], [-2.62, 1.84, 7.56], [-3.8, 7.78, 8.15], [-1.37, 1.84, 9.58], [-5.54, 3.85, 9.67], [-5.54, 7.76, 9.71], [-1.41, 5.85, 9.62], [-4.12, 7.74, 11.63], [-2.74, 1.89, 11.63], [-2.75, 5.8, 11.62], [-4.15, 3.88, 11.68], [-1.38, 5.77, 13.56], [-5.53, 7.76, 13.6], [-5.53, 3.84, 13.6], [-1.38, 1.92, 13.63], [-4.15, 3.82, 15.52], [-2.77, 5.81, 15.56], [-2.77, 1.89, 15.56], [-4.15, 7.81, 15.59], [-1.38, 1.87, 17.48], [-5.53, 3.86, 17.52], [-5.53, 7.78, 17.52], [-1.38, 5.86, 17.55], [-4.15, 7.76, 19.45], [-2.77, 1.91, 19.48], [-2.77, 5.83, 19.48], [-4.15, 3.91, 19.51], [-1.38, 5.81, 21.41], [-5.53, 7.8, 21.44], [-5.53, 3.88, 21.44], [-1.38, 1.96, 21.48], [-4.15, 3.86, 23.37], [-2.77, 5.85, 23.4], [-2.77, 1.93, 23.4], [-4.15, 0.0, 23.44], [-1.39, 1.94, 25.31], [-5.57, 3.89, 25.38], [-5.53, 7.82, 25.34], [-1.33, 5.82, 25.36], [-3.99, 7.72, 27.12], [-2.77, 1.97, 27.3], [-2.73, 5.75, 27.23], [-4.24, 3.91, 27.4], [-1.79, 5.72, 29.39], [-5.03, 7.66, 29.23], [-5.77, 3.97, 29.34], [-1.45, 2.1, 29.31], [-9.24, 3.82, 8.12], [-8.11, 5.83, 7.44], [-8.15, 1.84, 7.56], [-9.33, 7.78, 8.15], [-6.9, 1.84, 9.58], [-0.01, 3.85, 9.67], [-0.0, 7.76, 9.71], [-6.94, 5.85, 9.62], [-9.65, 7.74, 11.63], [-8.27, 1.89, 11.63], [-8.28, 5.8, 11.62], [-9.68, 3.88, 11.68], [-6.92, 5.77, 13.56], [-11.07, 7.76, 13.6], [-0.0, 3.84, 13.6], [-6.92, 1.92, 13.63], [-9.68, 3.82, 15.52], [-8.3, 5.81, 15.56], [-8.3, 1.89, 15.56], [-9.68, 7.81, 15.59], [-6.92, 1.87, 17.48], [-0.0, 3.86, 17.52], [-11.07, 7.78, 17.52], [-6.92, 5.86, 17.55], [-9.68, 7.76, 19.45], [-8.3, 1.91, 19.48], [-8.3, 5.83, 19.48], [-9.68, 3.91, 19.51], [-6.92, 5.81, 21.41], [-11.07, 7.8, 21.44], [-0.0, 3.88, 21.44], [-6.92, 1.96, 21.48], [-9.68, 3.86, 23.37], [-8.3, 5.85, 23.4], [-8.3, 1.93, 23.4], [-9.68, 0.0, 23.44], [-6.93, 1.89, 25.33], [-10.98, 3.86, 25.41], [-0.05, 7.83, 25.35], [-6.92, 5.91, 25.38], [-9.82, 7.83, 27.32], [-8.28, 1.87, 27.39], [-8.39, 5.95, 27.29], [-9.6, 3.93, 27.44], [-6.86, 6.05, 29.0], [-0.07, 0.03, 29.42], [-10.95, 3.91, 29.38], [-6.64, 1.67, 29.17], [-5.22, 5.06, 52.72], [-6.16, 2.48, 52.67], [-7.13, 7.78, 53.04], [-5.3, 1.25, 50.77], [-2.54, 1.25, 50.74], [-7.17, 3.9, 50.7], [-5.3, 5.17, 48.57], [-6.22, 2.55, 48.57], [-3.47, 2.58, 48.59], [-5.31, 1.26, 46.45], [-2.53, 1.25, 46.45], [-7.16, 3.89, 46.45], [-8.99, 2.56, 44.31], [-6.22, 2.56, 44.31], [-3.48, 2.58, 44.31], [-5.31, 1.26, 42.16], [-6.22, 6.48, 42.16], [-7.16, 3.89, 42.16], [-5.31, 5.18, 40.02], [-6.22, 2.56, 40.02], [-7.16, 7.81, 40.02], [-5.31, 1.26, 37.87], [-2.53, 1.25, 37.87], [-7.16, 3.89, 37.87], [-5.35, 5.17, 35.71], [-6.24, 2.58, 35.67], [-3.53, 2.58, 35.75], [-5.32, 1.29, 33.45], [-2.56, 1.26, 33.64], [-7.12, 3.91, 33.42], [-4.97, 5.55, 31.2], [-6.35, 2.7, 31.23], [-3.34, 2.67, 31.42], [-8.91, 2.44, 52.72], [-9.85, 7.71, 52.67], [-10.82, 5.16, 53.04], [-8.99, 6.48, 50.77], [-6.22, 6.48, 50.74], [-10.86, 1.28, 50.7], [-8.99, 2.56, 48.57], [-9.9, 7.78, 48.57], [-7.16, 7.81, 48.59], [-8.99, 6.49, 46.45], [-6.22, 6.48, 46.45], [-10.85, 1.28, 46.45], [-1.62, 7.79, 44.31], [-9.91, 7.79, 44.31], [-7.16, 7.81, 44.31], [-8.99, 6.49, 42.16], [-9.91, 3.87, 42.16], [-10.85, 1.28, 42.16], [-8.99, 2.56, 40.02], [-9.91, 7.79, 40.02], [-10.85, 5.2, 40.02], [-8.99, 6.49, 37.87], [-6.22, 6.48, 37.87], [-10.85, 1.28, 37.87], [-8.95, 2.56, 35.73], [-9.89, 7.79, 35.77], [-7.12, 0.0, 35.73], [-8.93, 6.48, 33.74], [-6.22, 6.54, 33.54], [-10.87, 1.26, 33.62], [-9.22, 2.52, 31.26], [-10.08, 7.79, 31.53], [-7.47, 7.75, 31.45], [-1.54, 7.67, 52.72], [-2.47, 5.09, 52.67], [-3.45, 2.55, 53.04], [-1.61, 3.87, 50.77], [-9.91, 3.87, 50.74], [-3.49, 6.51, 50.7], [-1.61, 7.79, 48.57], [-2.53, 5.17, 48.57], [-10.85, 5.2, 48.59], [-1.62, 3.87, 46.45], [-9.91, 3.87, 46.45], [-3.48, 6.51, 46.45], [-5.31, 5.18, 44.31], [-2.53, 5.17, 44.31], [-10.85, 5.2, 44.31], [-1.62, 3.87, 42.16], [-2.53, 1.25, 42.16], [-3.48, 6.51, 42.16], [-1.62, 7.79, 40.02], [-2.53, 5.17, 40.02], [-3.48, 2.58, 40.02], [-1.62, 3.87, 37.87], [-9.91, 3.87, 37.87], [-3.48, 6.51, 37.87], [-1.62, 7.8, 35.76], [-2.56, 5.15, 35.79], [-10.85, 5.18, 35.73], [-1.67, 3.8, 33.71], [-9.84, 3.75, 33.61], [-3.5, 6.54, 33.67], [-1.74, 7.77, 31.49], [-2.48, 5.25, 31.62], [-10.9, 5.28, 31.82]], "relaxed_positions_A": [[-3.71, 3.82, 8.12], [-2.58, 5.83, 7.44], [-2.62, 1.84, 7.56], [-3.8, 7.78, 8.15], [-1.37, 1.84, 9.58], [-5.54, 3.85, 9.67], [-5.54, 7.76, 9.71], [-1.41, 5.85, 9.62], [-4.12, 7.74, 11.63], [-2.74, 1.89, 11.63], [-2.75, 5.8, 11.62], [-4.15, 3.88, 11.68], [-1.38, 5.77, 13.56], [-5.53, 7.76, 13.6], [-5.53, 3.84, 13.6], [-1.38, 1.92, 13.63], [-4.15, 3.82, 15.52], [-2.77, 5.81, 15.56], [-2.77, 1.89, 15.56], [-4.15, 7.81, 15.59], [-1.38, 1.87, 17.48], [-5.53, 3.86, 17.52], [-5.53, 7.78, 17.52], [-1.38, 5.86, 17.55], [-4.15, 7.76, 19.45], [-2.77, 1.91, 19.48], [-2.77, 5.83, 19.48], [-4.15, 3.91, 19.51], [-1.38, 5.81, 21.41], [-5.53, 7.8, 21.44], [-5.53, 3.88, 21.44], [-1.38, 1.96, 21.48], [-4.15, 3.86, 23.37], [-2.77, 5.85, 23.4], [-2.77, 1.93, 23.4], [-4.15, 0.0, 23.44], [-1.38, 1.95, 25.32], [-5.57, 3.9, 25.38], [-5.52, 7.82, 25.35], [-1.33, 5.82, 25.36], [-3.98, 7.72, 27.13], [-2.77, 1.99, 27.29], [-2.73, 5.75, 27.23], [-4.26, 3.93, 27.43], [-1.77, 5.75, 29.4], [-5.0, 7.66, 29.25], [-5.8, 3.98, 29.34], [-1.44, 2.08, 29.33], [-9.24, 3.82, 8.12], [-8.11, 5.83, 7.44], [-8.15, 1.84, 7.56], [-9.33, 7.78, 8.15], [-6.9, 1.84, 9.58], [-0.01, 3.85, 9.67], [-0.0, 7.76, 9.71], [-6.94, 5.85, 9.62], [-9.65, 7.74, 11.63], [-8.27, 1.89, 11.63], [-8.28, 5.8, 11.62], [-9.68, 3.88, 11.68], [-6.92, 5.77, 13.56], [-11.07, 7.76, 13.6], [0.0, 3.84, 13.6], [-6.92, 1.92, 13.63], [-9.68, 3.82, 15.52], [-8.3, 5.81, 15.56], [-8.3, 1.89, 15.56], [-9.68, 7.81, 15.59], [-6.92, 1.87, 17.48], [0.0, 3.86, 17.52], [-11.07, 7.78, 17.52], [-6.92, 5.86, 17.55], [-9.68, 7.76, 19.45], [-8.3, 1.91, 19.48], [-8.3, 5.83, 19.48], [-9.68, 3.91, 19.51], [-6.92, 5.81, 21.41], [-11.07, 7.8, 21.44], [0.0, 3.88, 21.44], [-6.92, 1.96, 21.48], [-9.68, 3.86, 23.37], [-8.3, 5.85, 23.4], [-8.3, 1.93, 23.4], [-9.68, 0.0, 23.44], [-6.93, 1.89, 25.34], [-10.97, 3.87, 25.41], [-0.05, 7.83, 25.35], [-6.93, 5.91, 25.4], [-9.83, 7.84, 27.32], [-8.28, 1.87, 27.39], [-8.39, 5.96, 27.3], [-9.6, 3.94, 27.46], [-6.89, 6.1, 29.05], [-0.06, 0.02, 29.42], [-10.96, 3.9, 29.4], [-6.64, 1.66, 29.19], [-5.22, 5.05, 52.73], [-6.16, 2.47, 52.69], [-7.14, 7.77, 53.05], [-5.3, 1.25, 50.79], [-2.54, 1.24, 50.76], [-7.18, 3.89, 50.72], [-5.3, 5.17, 48.59], [-6.22, 2.55, 48.58], [-3.48, 2.58, 48.6], [-5.31, 1.25, 46.46], [-2.54, 1.24, 46.46], [-7.17, 3.88, 46.46], [-9.0, 2.56, 44.32], [-6.22, 2.55, 44.32], [-3.48, 2.58, 44.32], [-5.31, 1.25, 42.18], [-6.22, 6.47, 42.18], [-7.17, 3.88, 42.18], [-5.31, 5.17, 40.03], [-6.22, 2.55, 40.03], [-7.17, 7.81, 40.03], [-5.31, 1.25, 37.89], [-2.54, 1.24, 37.89], [-7.17, 3.88, 37.89], [-5.34, 5.16, 35.71], [-6.24, 2.57, 35.69], [-3.52, 2.57, 35.77], [-5.31, 1.28, 33.47], [-2.58, 1.26, 33.64], [-7.13, 3.89, 33.44], [-4.97, 5.53, 31.23], [-6.28, 2.68, 31.25], [-3.35, 2.67, 31.45], [-8.91, 2.43, 52.73], [-9.85, 7.7, 52.69], [-10.82, 5.16, 53.05], [-8.99, 6.48, 50.79], [-6.22, 6.47, 50.76], [-10.86, 1.28, 50.72], [-8.99, 2.55, 48.59], [-9.91, 7.78, 48.58], [-7.16, 7.8, 48.6], [-9.0, 6.48, 46.46], [-6.22, 6.47, 46.46], [-10.85, 1.27, 46.46], [-1.62, 7.79, 44.32], [-9.91, 7.78, 44.32], [-7.17, 7.81, 44.32], [-9.0, 6.48, 42.18], [-9.91, 3.86, 42.18], [-10.85, 1.27, 42.18], [-9.0, 2.56, 40.03], [-9.91, 7.78, 40.03], [-10.85, 5.19, 40.03], [-9.0, 6.48, 37.89], [-6.22, 6.47, 37.89], [-10.85, 1.27, 37.89], [-8.96, 2.54, 35.73], [-9.89, 7.77, 35.78], [-7.12, -0.02, 35.74], [-8.94, 6.45, 33.75], [-6.22, 6.53, 33.56], [-10.88, 1.25, 33.65], [-9.21, 2.48, 31.3], [-10.09, 7.78, 31.55], [-7.47, 7.69, 31.47], [-1.54, 7.66, 52.73], [-2.47, 5.09, 52.69], [-3.45, 2.54, 53.05], [-1.62, 3.86, 50.79], [-9.91, 3.86, 50.76], [-3.49, 6.51, 50.72], [-1.62, 7.78, 48.59], [-2.53, 5.16, 48.58], [-10.85, 5.19, 48.6], [-1.62, 3.86, 46.46], [-9.91, 3.86, 46.46], [-3.48, 6.5, 46.46], [-5.31, 5.17, 44.32], [-2.54, 5.17, 44.32], [-10.85, 5.19, 44.32], [-1.62, 3.86, 42.18], [-2.54, 1.24, 42.18], [-3.48, 6.5, 42.18], [-1.62, 7.79, 40.03], [-2.54, 5.17, 40.03], [-3.48, 2.58, 40.03], [-1.62, 3.86, 37.89], [-9.91, 3.86, 37.89], [-3.48, 6.5, 37.89], [-1.62, 7.79, 35.78], [-2.55, 5.16, 35.79], [-10.86, 5.17, 35.76], [-1.65, 3.79, 33.71], [-9.86, 3.77, 33.61], [-3.49, 6.53, 33.69], [-1.75, 7.78, 31.5], [-2.48, 5.26, 31.61], [-10.91, 5.28, 31.83]], "largest_force_eV_per_A": 0.016}, "notes_on_the_results": {"warnings": ["In the slab of ScNiBi, the elements' potentials have shifted from the bulk's by amounts that differ by 0.29 eV, and their mean places its edges."]}, "run_times": ["structure search with the learned potential PET-MAD and D3 (195 atoms): 440 s on 16 vCPUs (AMD EPYC).", "r²SCAN+rVV10 potentials and edges of a bulk crystal in our DFT code, 2 runs (3 to 4 atoms): 7 to 10 s each on 16 vCPUs (AMD EPYC, Intel Xeon).", "HSE06 band edges of a bulk crystal in our DFT code, 2 runs (3 to 4 atoms): 6 to 7 s each on 16 vCPUs (AMD EPYC).", "r²SCAN+rVV10 relaxation of a slab in our DFT code, 3 runs (96 to 195 atoms): 126 to 710 s each on 16 vCPUs (AMD EPYC).", "r²SCAN+rVV10 single point of a slab in our DFT code, 3 runs (96 to 195 atoms): 84 to 620 s each on 16 vCPUs (AMD EPYC)."]}